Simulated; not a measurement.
{"series": "incorporation of an adatom, as the face changes (dopant: Zn; its sublattice: cation sites; crystal: AlN; cover: none)", "what_changes": "the face", "about": "These values are gathered from the members' own records, and the series may have further members that aren't given here. A pair of members is compared in the methods that have both. The methods disagree on it if two put it in opposite orders, each by more than any stated margin, and it's otherwise too close to tell if one is within that margin. Signs are counted likewise. A percentage is null where the mean size is within the margin. Agreement between methods doesn't show that they're right.", "quantities": [{"quantity": "the incorporation energy, in eV", "methods_and_checks": ["Plane-wave PAW DFT on slabs in the DFT code, with no zero-point terms. A learned potential proposed the structures, r²SCAN+rVV10 converged them, and any other method is a single point on those. This sort of energy hasn't been checked against measurements. RPBE has no dispersion term, so can put a state that dispersion binds, as it does a large adsorbed molecule, far too high. The methods' agreement is therefore also counted without it."], "members": [{"member": "(10-10)", "r²SCAN+rVV10": 1.56, "HSE06-D3(BJ)": 1.53, "rev-vdW-DF2": 1.56, "RPBE": 1.66, "ωB97M-V": 1.42}, {"member": "(11-20)", "r²SCAN+rVV10": 1.93, "HSE06-D3(BJ)": 1.95, "rev-vdW-DF2": 1.9, "RPBE": 1.97, "ωB97M-V": 1.87}], "agreement": {"margin": 0.03, "all methods but RPBE": {"on_each_member's_sign": {"agree": 2, "disagree": 0}, "on_each_pair's_order": {"agree": 1, "disagree": 0}}, "all methods": {"on_each_member's_sign": {"agree": 2, "disagree": 0}, "on_each_pair's_order": {"agree": 1, "disagree": 0}}, "HSE06-D3(BJ) against r²SCAN+rVV10": {"on_each_member's_sign": {"agree": 2, "disagree": 0}, "on_each_pair's_order": {"agree": 1, "disagree": 0}, "mean_difference": -0.005, "mean_absolute_difference_as_percent_of_the_mean_size": 1.4, "mean_absolute_difference_in_changes_between_members_as_percent_of_their_mean_size": 13.5}, "rev-vdW-DF2 against r²SCAN+rVV10": {"on_each_member's_sign": {"agree": 2, "disagree": 0}, "on_each_pair's_order": {"agree": 1, "disagree": 0}, "mean_difference": -0.015, "mean_absolute_difference_as_percent_of_the_mean_size": 0.9, "mean_absolute_difference_in_changes_between_members_as_percent_of_their_mean_size": 8.1}, "ωB97M-V against r²SCAN+rVV10": {"on_each_member's_sign": {"agree": 2, "disagree": 0}, "on_each_pair's_order": {"agree": 1, "disagree": 0}, "mean_difference": -0.1, "mean_absolute_difference_as_percent_of_the_mean_size": 5.7, "mean_absolute_difference_in_changes_between_members_as_percent_of_their_mean_size": 21.6}, "RPBE against r²SCAN+rVV10": {"on_each_member's_sign": {"agree": 2, "disagree": 0}, "on_each_pair's_order": {"agree": 1, "disagree": 0}, "mean_difference": 0.07, "mean_absolute_difference_as_percent_of_the_mean_size": 4.0, "mean_absolute_difference_in_changes_between_members_as_percent_of_their_mean_size": 16.2}}}]}